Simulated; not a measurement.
{"film": "amorphous In–Ga–Zn oxide (In:Ga:Zn = 2:1:3)", "defect": "an oxygen vacancy", "series": "Oxygen vacancies in amorphous In–Ga–Zn oxide (In:Ga:Zn = 2:1:3), from site to site", "method": "Plane-wave PAW DFT in our DFT code, at the one k-point (¼, ¼, ¼) and at the film's own fixed lattice. r²SCAN found the structures, with the middle of a smooth cutoff at 330 eV in the searches and then at 540 eV. HSE06, DD-PBE0 and HISS are single points at those structures, at 510 eV. DD-PBE0 has 1/ε∞ = 0.26 of exact exchange, by the film's calculated ε∞, and HISS is a double range-separated hybrid. An even number of electrons was relaxed without spin, and then tested for a lower magnetic state in r²SCAN, but in the hybrids only at saddles with a narrow gap. \"HSE06, relaxed\" is no single point, but has each structure converged again in HSE06. At each charge DFT relaxed starting structures about the site, and for a full shell that stayed there a learned potential proposed more. The lowest form at the site was taken, which needn't be the lowest in the cell. Where hops were searched, it then settled, step by step, into any lower minimum that it reaches with its electrons kept, either over less than 0.2 eV or, if that minimum is no hop away, by a way no higher than its lowest hop. Values are for the settled form unless they say otherwise. A vacancy lies at that O site of the perfect film which is left over when all O are matched to those by the least movement, so it can move while trapped electrons stay on some of the same metals. An ionised one often settles at another site, and its main level then includes that move. Annealing, which wasn't done, would let an ionised one find lower sites and the glass close up further about it, and so raise its levels. A hop moves an O or H by over 1.5 Å to another site, or changes what an H is bonded to. It keeps any trapped electrons at every minimum and saddle on its way, and in r²SCAN has a barrier back of at least 0.15 eV. Its barrier is r²SCAN's highest saddle over the start, with no zero-point energy or correction for images. Where it has several, those within 0.1 eV of that one were tested too, and some lower ones, as where its prefactor is large. Its rate adds the waiting time over any of them that lengthens the wait by a quarter or more in some method. An untested one may still be the slowest. A rate is along that one way, and counts no time in any minimum but the start. A hop's end may fall further. A single hop may be undone, so these aren't the activation energies of diffusion. Climbing-image nudged elastic bands (NEBs) ran towards the likeliest neighbouring minima. A saddle was sought at each hump, and any that converged was relaxed down both sides, until saddles, or NEBs with no hump, joined the two ends, or a few rounds had run. The lowest hops found are given, with each sort of end in turn. Rates are from harmonic transition-state theory with quantum modes and no thermal expansion, times Skodje and Truhlar's tunnelling factor for a parabolic barrier. A prefactor is one saddle's rate divided by exp(−barrier/kT), so it includes the zero-point energy, which the barrier leaves out. Every method's rate has r²SCAN's prefactor, in which any other mode within 15 cm⁻¹ of zero counts as 15. The modes are the whole cell's, at the lower cutoff. Structures and charges are r²SCAN's. In, Ga and Zn count as bonded to O within 2.65, 2.35 and 2.5 Å, and to H within 2.45, 2.2 and 2.25. A bond to O is broken or made if it passes that by 0.15 Å on both sides. Coordinates are in Å from the O, the vacant site, the H or the middle of two H.", "film's_making": "The film is modelled by 7 cubic, periodic and stoichiometric cells of 162 atoms, with no surface and no hydrogen of their own. A learned potential cooled each from a melt, at 10 K/ps from 1,900 to 700 K, at no pressure. 3 more of this film's cells were dropped for beginning to crystallise. r²SCAN relaxed the cells to zero pressure, though a cube keeps a shear stress of about 1 GPa, and aged them: it put a vacancy (neutral, and +2) or a proton at each O, or a hydride beside each metal atom, relaxed, undid that and relaxed again, and kept any form that was over 0.04 eV lower with no O–O or metal–metal bond. A wider search can still find lower ones. A sputtered or ALD film isn't made so, and its structure may differ.", "known_errors": "At 34 sites r²SCAN's search was repeated with twice the effort and another seed. Of their 50 lowest barriers, 37 stayed within 0.05 eV. The rest moved by a median of 24%, and three several-fold, mostly as the defect began in another form. At the full cutoff and with opposite finite differences, 12 hops' r²SCAN prefactors moved by 0.08 of a decade (root mean square; 20%), but the harmonic approximation itself wasn't tested. Converged again in cells eight times as large, in r²SCAN at the lower cutoff, 61 barriers moved by 0.10 eV (root mean square; 12% of their mean), and most where the defect rearranges the film widely. Nine more had saddles whose filled level lay over r²SCAN's conduction edge or within 0.3 eV of it, and at least four of those ionised. Even with their electrons kept at the defect, the nine fell by 25% on average (17% in HSE06 at those structures), and two by over 75%. At the same structures, 31 r²SCAN barriers differed in VASP by 0.05 eV (root mean square; 6%). Against the RPA at the same structures, 36 barriers of defects with H were on average 12% lower in r²SCAN, and 7 to 8% in HSE06 and DD-PBE0, while HISS's scattered by 12%. For 24 of bare vacancies, the root mean square difference was 5% in HSE06 and DD-PBE0, 10% in r²SCAN and 14% in HISS. ", "lab_check": "We found no measured barrier or rate that is known to be this defect's, so these values are unchecked. Models of films' anneals and transistors' drift that were built on like calculations have missed their tests against measurements.", "cell": {"atoms": "In24 Ga12 Zn36 O90", "side_Å": 12.63, "film's_density_g/cm³": 6.06}, "site": "cell 4, site 84 (InGaZn2), an O that was chosen at random, apart from its cell's others", "charges": [{"charge": "+2", "start": {"vacant_O_site_in_the_perfect_film": {"its_metals_(and_how_many_O_each_has)": "Zn at 1.94 Å (5 O), Zn at 1.95 Å (5 O), Ga at 1.99 Å (5 O), In at 2.17 Å (6 O)", "Bader_charge_e": -1.3, "electron's_potential_energy_over_the_mean_at_O_eV": 0.26}}, "search": "14 relaxations at neighbouring places, 38 NEBs and 46 saddles, after pooling with another search in this cell", "hops": [{"hop": "the vacancy moves", "saddles_on_the_way": 2, "at_the_highest": "a rearrangement on the way", "film's_change": {"furthest_move": "O by 1.70 Å", "move_over_0.5_Å": "2 O, 1 Zn and 1 In", "bonds_broken": "1 In–O and 1 Zn–O", "bonds_made": "1 In–O and 2 Zn–O"}, "saddle": {"its_unstable_mode_moves_most": "O", "moving_O's_metals": "Zn at 1.95 Å (4 O), Zn at 1.98 Å (4 O), Zn at 2.03 Å (4 O), In at 2.60 Å (6 O)", "atoms_within_3.5_Å_of_the_moving_O_xyz": "O 0.00 0.00 0.00; Zn -0.57 1.74 -0.67; Zn 1.62 -1.13 0.01; Zn -0.78 -1.64 0.90; In 0.85 0.70 2.36; Zn -0.97 -1.34 -2.03; O 2.62 0.09 1.18; O -0.02 -1.13 2.67; O -2.51 -1.67 0.20; O -2.50 1.73 -0.52; O 0.75 -2.87 0.93; O 2.42 0.91 -1.80; Zn -3.36 0.06 -0.65; O -0.05 3.44 0.21; O 2.26 -2.23 -1.39; O -0.56 2.21 -2.65", "imaginary_wavenumber_cm⁻¹": 160}, "end": {"metals_about_the_emptied_site": "In2Ga"}, "end_over_the_start_eV": {"r²SCAN": -0.22, "HSE06": -0.26, "DD-PBE0": -0.26, "HISS": -0.26, "HSE06, relaxed": -0.27}, "barrier_eV": {"r²SCAN": 0.28, "HSE06": 0.31, "DD-PBE0": 0.32, "HISS": 0.36, "HSE06, relaxed": 0.31}, "barrier's_range_across_methods": {"eV": 0.09, "percent_of_their_mean": 28}, "zero-point_change_eV": -0.02, "other_saddles_that_slow_it": [{"over_r²SCAN's_highest_eV": {"r²SCAN": -0.05, "HSE06": -0.08, "DD-PBE0": -0.08, "HISS": -0.06}, "imaginary_wavenumber_cm⁻¹": 68, "zero-point_change_eV": -0.02, "prefactor_THz": {"100 °C": 12.0, "250 °C": 12.0, "400 °C": 12.0}}], "rates": {"100 °C": {"prefactor_THz": 7.1, "log10_of_the_rate_per_second": {"r²SCAN": 9.1, "HSE06": 8.6, "DD-PBE0": 8.6, "HISS": 7.9, "HSE06, relaxed": 8.6}, "range_in_decades": 1.2}, "250 °C": {"prefactor_THz": 6.9, "log10_of_the_rate_per_second": {"r²SCAN": 10.1, "HSE06": 9.8, "DD-PBE0": 9.7, "HISS": 9.3, "HSE06, relaxed": 9.8}, "range_in_decades": 0.8}, "400 °C": {"prefactor_THz": 6.8, "log10_of_the_rate_per_second": {"r²SCAN": 10.7, "HSE06": 10.4, "DD-PBE0": 10.4, "HISS": 10.0, "HSE06, relaxed": 10.4}, "range_in_decades": 0.6}}, "notes": ["Its rates count the other saddle given too, while the barrier and the prefactor beside them are those of r²SCAN's highest alone. A height over it is from single points at both saddles, as the search left them, with spin tested only at a narrow gap. Relaxed HSE06 takes HSE06's."]}, {"hop": "the vacancy moves", "saddles_on_the_way": 4, "film's_change": {"furthest_move": "O by 2.75 Å", "move_over_0.5_Å": "3 O", "bonds_broken": "2 In–O and 3 Zn–O", "bonds_made": "2 In–O, 1 Ga–O and 2 Zn–O"}, "saddle": {"its_unstable_mode_moves_most": "O", "moving_O's_metals": "Zn at 1.86 Å (4 O), Ga at 1.92 Å (5 O), Zn at 2.19 Å (5 O), Zn at 2.32 Å (5 O)", "atoms_within_3.5_Å_of_the_moving_O_xyz": "O 0.00 0.00 0.00; Zn -0.17 -1.01 1.55; Ga -1.18 0.15 -1.50; Zn 1.56 -0.54 -1.45; Zn 1.11 1.99 -0.41; O 0.40 0.99 -2.15; O 2.61 0.72 -0.27; O -2.22 -0.89 1.50; O -1.81 -1.61 -1.68; O -0.68 2.90 -0.28; O -2.80 0.85 -0.70; In -2.13 1.92 0.98; O 1.64 -0.95 2.67; Zn 3.02 -0.22 1.38; O -1.21 1.57 2.85; O 0.99 -2.20 -2.52", "imaginary_wavenumber_cm⁻¹": 85}, "end": {"metals_about_the_emptied_site": "InZn3"}, "end_over_the_start_eV": {"r²SCAN": 0.29, "HSE06": 0.31, "DD-PBE0": 0.32, "HISS": 0.32, "HSE06, relaxed": 0.31}, "barrier_eV": {"r²SCAN": 0.65, "HSE06": 0.69, "DD-PBE0": 0.7, "HISS": 0.79, "HSE06, relaxed": 0.69}, "barrier's_range_across_methods": {"eV": 0.13, "percent_of_their_mean": 19}, "zero-point_change_eV": -0.03, "rates": {"100 °C": {"prefactor_THz": 16.0, "log10_of_the_rate_per_second": {"r²SCAN": 4.4, "HSE06": 3.8, "DD-PBE0": 3.7, "HISS": 2.6, "HSE06, relaxed": 3.8}, "range_in_decades": 1.8}, "250 °C": {"prefactor_THz": 15.0, "log10_of_the_rate_per_second": {"r²SCAN": 6.9, "HSE06": 6.5, "DD-PBE0": 6.4, "HISS": 5.6, "HSE06, relaxed": 6.5}, "range_in_decades": 1.3}, "400 °C": {"prefactor_THz": 14.0, "log10_of_the_rate_per_second": {"r²SCAN": 8.3, "HSE06": 8.0, "DD-PBE0": 7.9, "HISS": 7.3, "HSE06, relaxed": 8.0}, "range_in_decades": 1.0}}}, {"hop": "the vacancy moves", "saddles_on_the_way": 2, "film's_change": {"furthest_move": "O by 2.31 Å", "move_over_0.5_Å": "4 O and 4 Zn", "bonds_broken": "1 In–O and 5 Zn–O", "bonds_made": "2 In–O, 1 Ga–O and 6 Zn–O"}, "saddle": {"its_unstable_mode_moves_most": "O", "moving_O's_metals": "Zn at 1.94 Å (5 O), In at 2.06 Å (5 O), Ga at 2.29 Å (5 O), Zn at 2.43 Å (4 O)", "atoms_within_3.5_Å_of_the_moving_O_xyz": "O 0.00 0.00 0.00; Zn 1.44 0.96 0.87; In -1.09 -1.45 0.98; Ga -1.53 1.64 0.44; Zn -0.27 -1.47 -1.92; O -2.58 0.09 0.72; O -0.01 2.68 0.45; O -1.24 -2.78 -0.72; O -1.53 -0.24 -2.73; O 2.77 1.33 -0.67; O 0.51 -2.74 1.70; Zn 3.33 -0.46 -0.22; O 2.89 -0.49 1.70; O -2.38 2.13 -1.16", "imaginary_wavenumber_cm⁻¹": 130}, "end": {"metals_about_the_emptied_site": "InZn2"}, "end_over_the_start_eV": {"r²SCAN": -0.16, "HSE06": -0.12, "DD-PBE0": -0.12, "HISS": -0.05, "HSE06, relaxed": -0.12}, "barrier_eV": {"r²SCAN": 0.7, "HSE06": 0.8, "DD-PBE0": 0.81, "HISS": 0.98, "HSE06, relaxed": 0.8}, "barrier's_range_across_methods": {"eV": 0.28, "percent_of_their_mean": 34}, "zero-point_change_eV": -0.05, "rates": {"100 °C": {"prefactor_THz": 27.0, "log10_of_the_rate_per_second": {"r²SCAN": 4.0, "HSE06": 2.6, "DD-PBE0": 2.4, "HISS": 0.2, "HSE06, relaxed": 2.6}, "range_in_decades": 3.8}, "250 °C": {"prefactor_THz": 22.0, "log10_of_the_rate_per_second": {"r²SCAN": 6.6, "HSE06": 5.6, "DD-PBE0": 5.5, "HISS": 3.9, "HSE06, relaxed": 5.6}, "range_in_decades": 2.7}, "400 °C": {"prefactor_THz": 20.0, "log10_of_the_rate_per_second": {"r²SCAN": 8.1, "HSE06": 7.3, "DD-PBE0": 7.2, "HISS": 6.0, "HSE06, relaxed": 7.3}, "range_in_decades": 2.1}}}]}, {"charge": "0", "start": {"vacant_O_site_in_the_perfect_film": {"its_metals_(and_how_many_O_each_has)": "Zn at 1.94 Å (5 O), Zn at 1.95 Å (5 O), Ga at 1.99 Å (5 O), In at 2.17 Å (6 O)", "Bader_charge_e": -1.3, "electron's_potential_energy_over_the_mean_at_O_eV": 0.26}, "trapped_electrons": {"of_the_highest_filled_level": "Zn with 2 O has 19% (and gains 0.65 e), Zn with 3 O has 14% (and gains 0.39 e), In with 5 O has 6% (and gains 0.21 e)", "closest_of_those_metals": "Zn–Zn at 2.43 Å, against 3.26 in the perfect film"}}, "search": "15 relaxations at neighbouring places, 12 NEBs and 14 saddles", "ionising": "It can give electrons to the conduction band. In r²SCAN the lowest such way found has its top 0.13 eV over the start. That is only an upper bound, and has no rate, since the band lies well over its true edge at this k-point.", "hops": "None with a converged saddle and its electrons trapped all the way was found within about 3.5 eV, which doesn't show that there is none."}], "note_on_the_runs": "A run of rough relaxations has up to four, with the time of all and the steps of the longest.", "run_times": ["rough r²SCAN relaxations of a search, in our DFT code, 8 runs (161 atoms): 227 to 1,424 s each on 4 vCPUs (AMD EPYC, Intel Xeon).", "rough r²SCAN bands, with their saddles and descents, in our DFT code, 41 runs (161 atoms): 79 to 2,830 s each on 8 vCPUs (AMD EPYC, AMD EPYC 9755, Intel Xeon).", "rough r²SCAN bands, with their saddles and descents, in our DFT code, 9 runs (161 atoms): 238 to 3,378 s each on 4 vCPUs (AMD EPYC, Intel Xeon).", "a rough r²SCAN saddle and its descents, in our DFT code, 5 runs (161 atoms): 192 to 495 s each on 4 vCPUs (AMD EPYC, AMD EPYC 9755).", "r²SCAN saddle search and single point, in our DFT code, 4 runs (161 atoms): 187 to 826 s each on 8 vCPUs (AMD EPYC, Intel Xeon).", "single points in HSE06, DD-PBE0, HISS, with the search for lower states, in our DFT code, 6 runs (161 atoms): 42 to 87 s each on one H100.", "HSE06 saddle search and single point, in our DFT code, 3 runs (161 atoms): 26 to 33 s each on one H100.", "r²SCAN relaxation and single point, in our DFT code, 3 runs (161 atoms): 224 to 772 s each on 8 vCPUs (AMD EPYC, Intel Xeon).", "HSE06 relaxation and single point, in our DFT code, 3 runs (161 atoms): 25 to 37 s each on one H100.", "the whole cell's rough r²SCAN force constants, by finite differences, in our DFT code, 4 runs (161 atoms): 159 to 193 s each on one H100.", "the whole cell's rough r²SCAN force constants, by finite differences, in our DFT code (161 atoms): 22,040 s on 4 vCPUs (Intel Xeon).", "single points in r²SCAN, HSE06, DD-PBE0, HISS, with the search for lower states, in our DFT code, 2 runs (161 atoms): 38 to 40 s each on one H100."]}